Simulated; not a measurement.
{"formula": "Ti3Fe8Sn", "space_group": "R3m", "property": "magnetocrystalline anisotropy and orbital moments", "method": {"name": "r²SCAN with spin–orbit coupling, in the projected form, by second variation, summed by tetrahedra, without the spins' canting", "program": "dft", "known_error": "On 20 ferromagnetic metals in our tests, given their measured structures and orders, it had the measured easy direction for 16 and the anisotropy constant within a factor of two for 10, but another order can reverse its sign. r²SCAN has no unique form for spins that can tilt. On 60 random magnets with small cells, in the DFT code but with smearing, older PAW data and coarser k-meshes, the spin–orbit part in its multicollinear form, which we trust less, differed from the projected form's by a median of 21%, and had the other sign for 6."}, "notes": ["The anisotropy is for 0 K, and includes the dipolar energy. We haven't tested the orbital moments against measurements.", "An element's sites are numbered as they come in the structure.", "The remaining notes are on the crystal's structure and ground state.", "r²SCAN can give a metal moments that are too large, or that the real one lacks, and can choose the wrong order."], "values": {"anisotropy_constant_MJ_per_m3": -0.13, "anisotropy_energy_meV_per_magnetic_atom": -0.017, "easy_plane_at_right_angles_to": "c", "direction_is_clear_of_the_k_point_error": true, "field_that_turns_it_out_of_the_plane_T": 0.3, "spin_magnetisation_T": 1.09, "orbital_moments_μB": {"spins along c": {"Ti1": -0.023, "Ti2": -0.016, "Ti3": -0.018, "Fe1": 0.048, "Fe2": 0.033, "Fe3": 0.044, "Fe4": 0.047, "Sn": 0.006}, "spins along a": {"Ti1": -0.027, "Ti2": -0.019, "Ti3": -0.015, "Fe1": 0.05, "Fe2": 0.041, "Fe3": 0.043, "Fe4": 0.044, "Sn": 0.008}}}, "structure": {"cell": {"a": 4.864, "c": 23.9}, "sites": [["Ti", "3a", 0, 0, 0], ["Ti", "3a", 0, 0, 0.1252], ["Ti", "3a", 0, 0, 0.5], ["Fe", "3a", 0, 0, 0.3123], ["Fe", "3a", 0, 0, 0.8118], ["Fe", "9b", 0.1661, 0.8339, 0.3967], ["Fe", "9b", 0.1676, 0.8324, 0.8939], ["Sn", "3a", 0, 0, 0.6251]], "relaxed_in": "r²SCAN", "starting_structure": "a guess, made by putting other elements into another crystal's structure, and relaxing or resizing it with learned potentials"}, "ground_state": {"method": "r²SCAN", "program": "dft", "energy_above_hull_meV_per_atom": 0, "magnetic_order": "ferrimagnetic"}, "notes_on_the_results": {"notes": ["Spin–orbit coupling is added to the collinear state by second variation. In r²SCAN the spin moments within atomic spheres are Ti1 −1.20, Ti2 −1.12, Ti3 −1.04, Fe1 2.55, Fe2 2.56, Fe3 2.56, Fe4 2.59 μB. The magnetic atoms are taken to be those of Fe1, Fe2, Fe3 and Fe4.", "The spins lie in the plane at right angles to c. Along c they cost 0.0165 meV per magnetic atom more, so K = −0.130 MJ/m³, to within about 0.052 from the k-points and how they are summed.", "In meV per magnetic atom, the energy along a less that along c is made of −0.0158 from spin–orbit coupling in second variation with smearing, −0.0001 from removing the smearing and −0.0006 from the dipolar fields between the atoms (without a sample's shape). Half the change in each element's spin–orbit energy is Ti −0.0019, Fe +0.0020, Sn −0.0156. That splits what two elements cause together equally between them, and would add up to the first part if second order were exact.", "Orbital moments are means over a site's atoms, projected on orthogonalised (Löwdin) atomic orbitals, in second variation, and positive where parallel to the atom's spin.", "As a magnet it has no easy axis, and so no magnetic hardness.", "The dipolar part is summed over the spin density of the run without spin–orbit coupling. It leaves out each atom's field on itself, taking an atom to be all the points that lie nearest to it. With touching spheres as the atoms, it would be −0.0004 meV per magnetic atom, in place of −0.0006.", "In its projected form, r²SCAN sees the spin density only along the direction that is being tested, so a tilt of the spins away from that direction has no exchange field. Symmetry lets the spins cant when they lie along some of these directions. The projected form leaves out the energy of that canting, which can exceed the whole anisotropy, and reverse its sign.", "The finest k-mesh has 2,048 points. The directions' energies are summed on it by tetrahedra, which have no smearing but converge more slowly with the k-mesh. The density, the spin and orbital moments and the elements' shares have a Gaussian smearing of 0.1 eV. The PAW data and the cutoff, of 561 eV, are the defaults of the DFT code."]}, "run_times": {"this_property": ["r²SCAN single point (12 atoms, 256 k-points, spin-polarised): 54 s on 4 vCPUs (Intel Xeon).", "NumPy and SciPy, dipolar sum over the spin density: 9 s on 4 vCPUs (Intel Xeon).", "r²SCAN single point with force-theorem magnetic anisotropy, continued from the converged state (12 atoms, 256 k-points, 2,048-point k-mesh for the non-self-consistent bands, spin-polarised): 7.6 min on 4 vCPUs (Intel Xeon).", "Together these used 35 vCPU-minutes."]}}